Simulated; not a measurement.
{"formula": "KCa3RhO6", "space_group": "R-3c", "property": "orbital make-up of the electronic states", "method": {"name": "r²SCAN, with Löwdin's projections of the states", "program": "our DFT code", "known_error": "In our tests on 61 crystals, our DFT code and VASP agreed within 0.05 eV on a centre and 1 point on a share nine times in ten, but another choice of orbitals often changes a share by 10 to 60% of itself, and typically moves a centre by 0.1 eV, or by 0.3 for an early metal's d and 0.7 for a metal's p."}, "notes": ["Our DFT code projects the states on free atoms' orbitals, made orthogonal by Löwdin's method, and our own script averages over energy, so counts and shares are approximate.", "A shell's centre is the mean energy of the middle 80% of its filled states, over all its element's atoms, and its marks are the means around their 10% and 90% points. Its count includes its share of the bonds, so a formally empty shell has one too.", "What a shell has below the lowest energy that is counted, as in the 2s bands of N, O and F, is left out, so its count can be short.", "Energies are from the valence-band top, and states are counted down to −12 eV, or −17 for K 3p. A shell may have gaps between its marks, so its centre is a mean and needn't be a level. Weight in a distant band can pull a mark far out, and the centre too.", "The shares of the highest filled and the lowest empty state are means over any states that are degenerate with them. Those within 0.3 eV can differ, since a flatter band nearby can outweigh that state.", "The rest of the states lies in shells that aren't named, such as most elements' outer s, or in no orbital, as between the atoms. Most metals' empty p shells aren't projected on, so their neighbours' counts and shares take in part of that weight.", "The empty d shell of Ca is projected on for the shares, and not for the counts.", "The d shell of Ca is wide enough to take in part of the neighbours' states, so its weight in the filled states can be too high.", "The remaining notes are on the crystal's structure and ground state.", "r²SCAN can choose the wrong magnetic order, or give one to a crystal that really has none."], "caution": "The crystal's structure or ground state is in some doubt; see the notes after the results.", "values": {"filled_shells": {"K 3p": {"electrons_per_atom": 5.9, "centre_eV": -12.42, "lower_mark_eV": -12.5, "upper_mark_eV": -12.1}, "Rh 4d": {"electrons_per_atom": 6.7, "centre_eV": -4.35, "lower_mark_eV": -5.8, "upper_mark_eV": -0.6}, "O 2p": {"electrons_per_atom": 5.1, "centre_eV": -2.54, "lower_mark_eV": -5.1, "upper_mark_eV": -1.1}}, "shares_within_0.3_eV_of_the_valence_band_top_percent": {"O 2p": 49, "Rh 4d": 43, "Ca 3d": 5, "the rest": 3}, "shares_within_0.3_eV_of_the_conduction_band_bottom_percent": {"Rh 4d": 48, "O 2p": 46, "Ca 3d": 3, "the rest": 3}, "shares_of_the_highest_filled_state_percent": {"O 2p": 57, "Rh 4d": 39, "Ca 3d": 2, "the rest": 2}, "shares_of_the_lowest_empty_state_percent": {"Rh 4d": 51, "O 2p": 42, "Ca 3d": 4, "the rest": 3}}, "structure": {"cell": {"a": 9.143, "c": 11.927}, "sites": [["K", "6a", 0, 0, 0.25], ["Ca", "18e", 0.3648, 0, 0.25], ["Rh", "6b", 0, 0, 0], ["O", "36f", 0.0379, 0.1986, 0.4102]], "relaxed_in": "r²SCAN", "starting_structure": "a guess, made by putting other elements into a known structure and scaling its cell"}, "ground_state": {"method": "r²SCAN", "program": "our DFT code", "energy_above_hull_meV_per_atom": 72, "magnetic_order": "antiferromagnetic"}, "notes_on_the_results": {"notes": ["The highest energy at which K 3p holds most of the states is −12.22 eV, and the next band begins 6.25 eV above that.", "The remaining notes are on the crystal's structure and ground state.", "Without a U, the gap in r²SCAN of a compound with moments on an open d shell can be several times too narrow.", "The ground state leaves out spin–orbit coupling, which is strong on Rh, and can change or remove the moments, and with them the order and any gap."]}, "run_times": {"this_property": ["Our DFT code, r²SCAN single point with density of states, 2 runs (22 atoms, 5×5×5 k-mesh, 9×9×9 k-mesh for the density of states, spin-polarised): 2.0 to 2.1 min each on 16 vCPUs (Intel Xeon).", "Of these, the runs added for the analysis of the shells (methods run: r²SCAN) used 34 vCPU-minutes.", "Of these, the runs added for the analysis of the band edges (methods run: r²SCAN) used 32 vCPU-minutes.", "A calculation may also rest on runs that weren't added for it."]}}